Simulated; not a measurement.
{"series": "Paramagnetic pairs with a vacancy of La in hexagonal La₂O₃, at the charge -3", "what_changes": "its partner (a small v is a vacancy)", "about": "These values are gathered from the members' own records, and the series may have further members that aren't given here. A pair of members is compared in the methods that have both. The methods disagree on it if two put it in opposite orders, each by more than any stated margin, and it's otherwise too close to tell if one is within that margin. Signs are counted likewise. A percentage is null where the mean size is within the margin. Agreement between methods doesn't show that they're right.", "quantities": [{"quantity": "the principal hyperfine coupling of ¹³⁹La, for the shell and along the axis where it's largest in HSE06, in MHz", "methods_and_checks": ["These are calculated by DFT in VASP, in HSE06, a dielectric-dependent PBE0, r²SCAN and PBEsol, all at HSE06's static structure, with no spin–orbit coupling. Even in the hybrids, a small isotropic part can be off by tens of per cent or more for that reason, as each record's tests on radicals show. Each cell has one k-point. For the same spin density a coupling goes as 1/S. Against measured couplings, HSE06's median error in size was 7% for nuclei other than transition-metal guests' own, which passed our check, and 39% for those, which missed it: d³ and d⁵ ions were too small, and the d⁷ and d⁸ ions of Co, Ni and Cu too large."], "members": [{"member": "F_O, S = 1/2", "note": "on site 2 of O's 2 kinds (4 La at a mean 2.39 Å in the crystal)", "HSE06": 18.4, "DD-PBE0": 18.5, "r²SCAN": 17.1, "PBEsol": 18.0}, {"member": "Hf_La, S = 1/2", "note": "its spin is spread widely; perhaps not the lowest state", "HSE06": 44.9}, {"member": "N_O, S = 1/2", "note": "on site 1 of O's 2 kinds (6 La at a mean 2.73 Å in the crystal)", "HSE06": 400.0, "DD-PBE0": 398.0, "r²SCAN": 432.0, "PBEsol": 365.0}, {"member": "Zr_La, S = 1/2", "note": "a small coupling of Zr is rough; its spin is spread widely", "HSE06": 42.1}]}, {"quantity": "the principal hyperfine coupling of ¹⁷O, for the shell and along the axis where it's largest in HSE06, in MHz", "methods_and_checks": ["These are calculated by DFT in VASP, in HSE06, a dielectric-dependent PBE0, r²SCAN and PBEsol, all at HSE06's static structure, with no spin–orbit coupling. Even in the hybrids, a small isotropic part can be off by tens of per cent or more for that reason, as each record's tests on radicals show. Each cell has one k-point. For the same spin density a coupling goes as 1/S. Against measured couplings, HSE06's median error in size was 7% for nuclei other than transition-metal guests' own, which passed our check, and 39% for those, which missed it: d³ and d⁵ ions were too small, and the d⁷ and d⁸ ions of Co, Ni and Cu too large."], "members": [{"member": "F_O, S = 1/2", "note": "on site 2 of O's 2 kinds (4 La at a mean 2.39 Å in the crystal)", "HSE06": -9.75, "DD-PBE0": -9.64, "r²SCAN": -11.4, "PBEsol": -5.65}, {"member": "Hf_La, S = 1/2", "note": "its spin is spread widely; perhaps not the lowest state", "HSE06": -10.4}, {"member": "N_O, S = 1/2", "note": "on site 1 of O's 2 kinds (6 La at a mean 2.73 Å in the crystal)", "HSE06": -16.3, "DD-PBE0": -16.3, "r²SCAN": -18.8, "PBEsol": -19.4}, {"member": "Zr_La, S = 1/2", "note": "a small coupling of Zr is rough; its spin is spread widely", "HSE06": -10.2}]}]}